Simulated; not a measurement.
{"material": "P4mm PbTiO₃(100) on P4₂/mnm MgF₂(110)", "family": "junctions of semiconductors and insulators", "design": {"substrate": "MgF2", "film": "PbTiO3", "fit": 1}, "method": "One abrupt interface between two stoichiometric slabs in vacuum, at 0 K, with the film strained to the substrate. Indices are on the axes of each space group's standard setting. Each crystal was relaxed beforehand in r²SCAN+rVV10 in VASP. The learned potential PET-MAD ranked its faces and endings, and with D3 chose the arrangement, and but for magnetic metals and some other magnets set the film's thinning and inner displacements and each slab's far face, which DFT holds as they are. r²SCAN+rVV10 in our DFT code (PAW, 480 eV, dipole correction) relaxed up to 6 Å on each side of the interface, and the same atoms of each slab alone, for up to three pairs of endings. The values are those of the pair with the highest work of separation less the cost of its two cuts, which is the potential's less what the bare slabs gain in DFT. Band edges are those of the unstrained bulk crystals in HSE06, plus any spin–orbit shift from r²SCAN in VASP, lined up by the atoms' potentials in each slab's middle, and followed to the interface along any field there.", "check_against_measurements": {"summary": "The valence offsets were compared with published measurements on 103 pairs, whatever face was measured, and the conduction offsets on 40, many of them derived from measured gaps. They were 0.91 and 0.93 eV off (root mean square). Half of the valence offsets were within 0.38 eV, but 19 missed by over 1 eV, and the worst by 3.9 eV. Sorted afterwards, those with a face that is said to be made neutral by a partly filled plane, or with a warning of a field, did no better than predicting no change, and those with a gap of over 6 eV were about 1.2 eV off. The work and the dipole are unchecked. About a fifth of the library was added after this comparison: most of its magnets, ordered alloys and semimetals, every crystal of over 24 atoms, and those with Pr, Nd or a noble gas.", "properties": {"valence offset": {"bar": "missed, with a mean error in a change of 0.92 eV, against a bar of 0.35 and 1.76 for predicting no change", "least_change_taken_as_resolved": "0.95 eV"}, "conduction offset": {"bar": "missed, with a mean error in a change of 0.70 eV, against a bar of 0.35 and 1.42 for predicting no change", "least_change_taken_as_resolved": "0.95 eV"}}}, "warnings": ["Nothing tests how far the two crystals would react in time, or whether this interface could be grown. Other faces, endings or oxygen contents can give very different values."], "substrate": {"formula": "MgF2", "space_group": "P4_2/mnm", "lattice_lengths_A": [4.586, 4.586, 3.027], "face": "(110)", "cells_in_the_ending": 1, "outer_planes_before_relaxing": "F, Mg₂F₂ at 1.3 Å, F at 2.6 Å", "on_the_relaxed_bare_face": "each element's outermost atom lies at a depth of 0.0 Å for F and 1.1 Å for Mg", "hse06_gap_eV": 9.63, "r2scan_rvv10_gap_without_spin_orbit_coupling_eV": 8.14, "spin_orbit_coupling_included": false, "bare_ionisation_energy_eV": 11.39, "bare_electron_affinity_eV": 1.75}, "film": {"formula": "PbTiO3", "space_group": "P4mm", "lattice_lengths_A": [3.895, 3.895, 4.133], "face": "(100)", "cells_in_the_ending": 1, "outer_planes_before_relaxing": "TiO₂, PbO at 1.9 Å", "on_the_relaxed_bare_face": "each element's outermost atom lies at a depth of 0.0 Å for O, 0.2 Å for Ti and 1.8 Å for Pb", "note": "The lattice lengths are the unstrained crystal's, and the bare levels the strained film's.", "hse06_gap_eV": 2.86, "r2scan_rvv10_gap_without_spin_orbit_coupling_eV": 2.0, "spin_orbit_coupling_included": true, "bare_ionisation_energy_eV": 6.15, "bare_electron_affinity_eV": 3.29}, "fit": "5 cells of PbTiO₃(100) on 4 of MgF₂(110), with [012] along [1-12], in 78.5 Å² and 269 atoms; the film is strained by +0.9% and −3.3% in the plane and +1.4% along its normal", "values": {"valence_offset_eV": 4.38, "conduction_offset_eV": -2.39, "work_of_separation_J_per_m2": 0.81, "shortest_distance_across_A": 2.0, "interface_dipole_eV": -0.86, "alignment": "straddling (type I), with the lower conduction edge in PbTiO₃ and the higher valence edge in PbTiO₃"}, "standard_errors": {}, "definitions": {"valence_offset_eV": "The film's valence edge less the substrate's.", "conduction_offset_eV": "The film's conduction edge less the substrate's.", "work_of_separation_J_per_m2": "The energy to part the interface into two relaxed slabs, with the film still strained.", "shortest_distance_across_A": "The shortest distance between an atom of the substrate and one of the film.", "interface_dipole_eV": "How far joining raises the film's levels against the substrate's, from where a common vacuum level puts them."}, "search": ["the learned potential PET-MAD, with D3's dispersion, relaxed 32 placings of 2 pairs of endings, and has a work of separation of 0.88 J/m² for this one", "MgF₂ ends, before relaxing and in one cell of its face, in F, Mg₂F₂ at 1.3 Å, F at 2.6 Å", "PbTiO₃ ends, before relaxing and in one cell of its face, in TiO₂, PbO at 1.9 Å"], "other_endings": ["in the same DFT with PbTiO₃ ending in PbO, TiO₂ at 1.9 Å, which ranks 0.50 J/m² behind: valence offset +6.34 eV, conduction offset −0.44 eV, dipole +0.01 eV and work of separation 0.31 J/m², with a bare ionisation energy of 5.06 eV for PbTiO₃ and Pb–F nearest across (its joined cell's furthest atom, of Pb, moved 0.23 Å)"], "bonding": "shortest distance across 2.00 Å (Ti–F, the film's atom first); contacts within 1.17 times their covalent radii and 0.7 Å of both atoms' shortest: Ti–F 3.8 per nm² at 2.00–2.15 Å, O–Mg 2.5 per nm² at 2.07 Å, Ti–Mg 1.3 per nm² at 3.52 Å", "structure": {"cell_A": [[6.053, 6.486, 0.0], [-6.053, 6.486, 0.0], [0.0, 0.0, 51.84]], "symbols": "F Mg Mg F F F F Mg Mg F F F F Mg Mg F F F F Mg Mg F F F F Mg Mg F F F F Mg Mg F F F F Mg Mg F F F F Mg Mg F F F F Mg Mg F F F F Mg Mg F F F F Mg Mg F F F F Mg Mg F F F F Mg Mg F F F F Mg Mg F F F F Mg Mg F F F F Mg Mg F F F F Mg Mg F F F F Mg Mg F F F F Mg Mg F F F F Mg Mg F F F F Mg Mg F F F F Mg Mg F F F F Mg Mg F F F F Mg Mg F F F Pb O Ti O O Pb O Ti O O Pb O Ti O O Pb O Ti O O Pb O Ti O O Pb O Ti O O Pb O Ti O O Pb O Ti O O Pb O Ti O O Pb O Ti O O Pb O Ti O O Pb O Ti O O Pb O Ti O O Pb O Ti O O Pb O Ti O O Pb O Ti O O Pb O Ti O O Pb O Ti O O Pb O Ti O O Pb O Ti O O Pb O Ti O O Pb O Ti O O Pb O Ti O O Pb O Ti O O Pb O Ti O O", "substrate_atoms": 144, "positions_from_the_learned_potential_A": [[-3.03, 6.49, 6.8], [-3.02, 9.73, 8.2], [-1.52, 6.49, 7.95], [-1.51, 8.5, 7.99], [-1.51, 10.96, 7.98], [-3.03, 6.48, 9.35], [3.03, 3.25, 10.11], [-3.03, 6.49, 11.33], [-1.51, 9.73, 11.41], [4.54, 5.2, 11.36], [-1.51, 7.77, 11.36], [-3.03, 9.73, 12.66], [-3.03, 6.49, 13.34], [-3.03, 9.73, 14.62], [-1.51, 6.49, 14.62], [-1.51, 8.45, 14.62], [-1.51, 11.01, 14.62], [-3.03, 6.49, 15.9], [-3.03, 9.73, 16.58], [-3.03, 6.49, 17.86], [-1.51, 9.73, 17.86], [4.54, 5.21, 17.86], [-1.51, 7.77, 17.86], [-3.03, 9.73, 19.14], [-3.03, 6.49, 19.83], [-3.03, 9.73, 21.11], [-1.5, 6.49, 21.11], [-1.51, 8.45, 21.14], [-1.51, 11.01, 21.12], [-3.05, 6.51, 22.36], [-3.03, 9.71, 23.09], [-3.04, 6.53, 24.25], [-1.47, 9.7, 24.34], [4.55, 5.19, 24.49], [-1.54, 7.75, 24.44], [-3.01, 9.74, 25.57], [-0.0, 0.01, 6.8], [0.0, 3.24, 8.2], [-4.54, 6.49, 7.95], [1.52, 2.02, 7.99], [1.52, 4.47, 7.98], [-0.0, 12.97, 9.35], [-0.0, 3.25, 10.11], [0.0, 0.0, 11.33], [1.51, 3.24, 11.41], [1.51, 5.2, 11.36], [-4.54, 7.77, 11.36], [0.0, 3.24, 12.66], [0.0, 0.0, 13.34], [0.0, 3.24, 14.62], [-4.54, 6.49, 14.62], [1.51, 1.96, 14.62], [1.51, 4.52, 14.62], [0.0, 0.0, 15.9], [0.0, 3.24, 16.58], [0.0, 0.0, 17.86], [1.51, 3.24, 17.86], [1.51, 5.21, 17.86], [-4.54, 7.77, 17.86], [0.0, 3.24, 19.14], [0.0, 0.0, 19.83], [-0.0, 3.24, 21.11], [-4.57, 6.49, 21.12], [1.51, 1.96, 21.12], [1.51, 4.52, 21.16], [-0.01, 0.01, 22.51], [-0.04, 3.15, 23.1], [-0.0, 12.96, 24.75], [1.47, 3.26, 24.38], [1.57, 5.21, 24.39], [-4.55, 7.78, 24.52], [-0.12, 3.63, 25.56], [-0.0, 6.49, 6.8], [0.0, 9.73, 8.2], [1.51, 6.49, 7.95], [1.52, 8.5, 7.99], [1.52, 10.96, 7.98], [-0.0, 6.48, 9.35], [-0.0, 9.73, 10.11], [0.0, 6.49, 11.33], [1.51, 9.73, 11.41], [-4.54, 5.2, 11.36], [1.51, 7.77, 11.36], [-0.0, 9.73, 12.66], [0.0, 6.49, 13.34], [-0.0, 9.73, 14.62], [1.51, 6.49, 14.62], [1.51, 8.45, 14.62], [1.51, 11.01, 14.62], [0.0, 6.49, 15.9], [-0.0, 9.73, 16.58], [0.0, 6.49, 17.86], [1.51, 9.73, 17.86], [-4.54, 5.21, 17.86], [1.51, 7.77, 17.86], [-0.0, 9.73, 19.14], [0.0, 6.49, 19.83], [0.0, 9.73, 21.09], [1.5, 6.49, 21.12], [1.51, 8.45, 21.12], [1.51, 11.02, 21.12], [-0.0, 6.48, 22.46], [0.02, 9.79, 23.06], [0.0, 6.46, 24.57], [1.58, 9.72, 24.28], [-4.5, 5.26, 24.6], [1.56, 7.7, 24.35], [0.14, 9.43, 25.51], [3.02, 6.49, 6.8], [-3.02, 3.24, 8.2], [4.54, 6.49, 7.95], [-1.51, 2.02, 7.99], [-1.51, 4.47, 7.98], [3.02, 6.48, 9.35], [-3.03, 3.25, 10.11], [3.03, 6.49, 11.33], [-1.51, 3.24, 11.41], [-1.51, 5.2, 11.36], [4.54, 7.77, 11.36], [3.03, 9.73, 12.66], [3.03, 6.49, 13.34], [3.03, 9.73, 14.62], [4.54, 6.49, 14.62], [-1.51, 1.96, 14.62], [-1.51, 4.52, 14.62], [3.03, 6.49, 15.9], [3.03, 9.73, 16.58], [3.03, 6.49, 17.86], [-1.51, 3.24, 17.86], [-1.51, 5.21, 17.86], [4.54, 7.77, 17.86], [3.03, 9.73, 19.14], [3.03, 6.49, 19.83], [-3.02, 3.24, 21.06], [4.57, 6.49, 21.12], [-1.51, 1.96, 21.1], [-1.51, 4.53, 21.12], [3.06, 6.5, 22.38], [3.05, 9.7, 23.0], [3.03, 6.45, 24.28], [-1.58, 3.26, 24.36], [-1.58, 5.25, 24.31], [4.49, 7.71, 24.76], [2.99, 9.73, 25.52], [0.64, 2.59, 45.04], [4.25, 7.13, 45.04], [4.3, 7.45, 43.18], [-1.15, 2.64, 43.17], [-0.01, 12.95, 43.15], [0.65, 2.43, 41.14], [4.27, 7.14, 41.16], [4.3, 7.45, 39.2], [-1.18, 2.63, 39.2], [-0.0, 12.96, 39.2], [0.66, 2.43, 37.23], [4.26, 7.14, 37.23], [4.3, 7.45, 35.26], [-1.18, 2.63, 35.26], [-0.0, 12.96, 35.25], [0.66, 2.43, 33.28], [4.26, 7.14, 33.28], [4.3, 7.45, 31.34], [-1.19, 2.65, 31.28], [-0.01, 12.96, 31.39], [0.69, 2.39, 29.27], [4.37, 7.09, 29.34], [4.32, 7.4, 27.52], [-1.21, 2.63, 27.63], [0.02, 0.08, 26.85], [-0.57, 11.67, 45.04], [-3.02, 9.73, 45.04], [3.09, 3.56, 43.18], [3.69, 5.24, 43.17], [-1.22, 9.06, 43.15], [-0.56, 11.51, 41.14], [-3.0, 9.73, 41.16], [3.09, 3.56, 39.2], [3.66, 5.22, 39.2], [-1.21, 9.07, 39.2], [-0.55, 11.51, 37.23], [-3.0, 9.73, 37.23], [3.09, 3.56, 35.26], [3.66, 5.22, 35.26], [-1.21, 9.07, 35.25], [-0.55, 11.51, 33.28], [-3.0, 9.73, 33.28], [3.06, 3.54, 31.35], [3.67, 5.22, 31.33], [-1.19, 9.08, 31.32], [-0.58, 11.33, 29.48], [-2.96, 9.73, 29.43], [3.11, 3.58, 27.53], [3.72, 5.24, 27.46], [-1.18, 9.06, 27.58], [-1.78, 7.78, 45.04], [-4.23, 5.83, 45.04], [-4.17, 6.15, 43.18], [-3.58, 7.83, 43.17], [-2.43, 5.16, 43.15], [-1.77, 7.62, 41.14], [-4.21, 5.84, 41.16], [-4.18, 6.15, 39.2], [-3.6, 7.81, 39.2], [-2.42, 5.18, 39.2], [-1.76, 7.62, 37.23], [-4.21, 5.84, 37.23], [-4.18, 6.15, 35.26], [-3.6, 7.81, 35.26], [-2.42, 5.18, 35.25], [-1.76, 7.62, 33.28], [-4.21, 5.84, 33.28], [-4.17, 6.16, 31.35], [-3.62, 7.85, 31.37], [-2.44, 5.22, 31.32], [-1.79, 7.54, 29.26], [-4.36, 6.0, 29.37], [-4.23, 6.14, 27.55], [-3.64, 7.81, 27.49], [-2.48, 5.27, 27.37], [-2.99, 3.89, 45.04], [0.61, 8.43, 45.04], [0.67, 8.75, 43.18], [1.27, 10.43, 43.17], [2.41, 7.76, 43.15], [-2.98, 3.72, 41.14], [0.63, 8.43, 41.16], [0.66, 8.74, 39.2], [1.24, 10.41, 39.2], [2.42, 7.77, 39.2], [-2.97, 3.72, 37.23], [0.63, 8.43, 37.23], [0.66, 8.74, 35.26], [1.24, 10.41, 35.26], [2.42, 7.77, 35.25], [-2.97, 3.72, 33.28], [0.63, 8.43, 33.28], [0.67, 8.7, 31.3], [1.22, 10.39, 31.27], [2.45, 7.77, 31.3], [-2.9, 3.64, 29.21], [0.65, 8.34, 29.31], [0.67, 8.86, 27.45], [1.2, 10.5, 27.66], [2.45, 7.75, 27.35], [1.85, 6.48, 45.04], [-0.6, 4.54, 45.04], [-0.54, 4.86, 43.18], [0.06, 6.54, 43.17], [1.2, 3.87, 43.15], [1.86, 6.32, 41.14], [-0.58, 4.54, 41.16], [-0.55, 4.85, 39.2], [0.03, 6.52, 39.2], [1.21, 3.88, 39.2], [1.87, 6.32, 37.23], [-0.58, 4.54, 37.23], [-0.55, 4.85, 35.26], [0.03, 6.52, 35.26], [1.21, 3.88, 35.25], [1.87, 6.32, 33.28], [-0.58, 4.54, 33.28], [-0.55, 4.88, 31.29], [0.03, 6.54, 31.37], [1.2, 3.93, 31.32], [1.86, 6.22, 29.2], [-0.59, 4.77, 29.28], [-0.58, 4.74, 27.32], [-0.03, 6.27, 26.65], [1.29, 3.98, 27.62]], "relaxed_positions_A": [[-3.03, 6.49, 6.8], [-3.02, 9.73, 8.2], [-1.52, 6.49, 7.95], [-1.51, 8.5, 7.99], [-1.51, 10.96, 7.98], [-3.03, 6.48, 9.35], [3.03, 3.25, 10.11], [-3.03, 6.49, 11.33], [-1.51, 9.73, 11.41], [4.54, 5.2, 11.36], [-1.51, 7.77, 11.36], [-3.03, 9.73, 12.66], [-3.03, 6.49, 13.34], [-3.03, 9.73, 14.62], [-1.51, 6.49, 14.62], [-1.51, 8.45, 14.62], [-1.51, 11.01, 14.62], [-3.03, 6.49, 15.9], [-3.03, 9.73, 16.58], [-3.03, 6.49, 17.86], [-1.51, 9.73, 17.86], [4.54, 5.21, 17.86], [-1.51, 7.77, 17.86], [-3.03, 9.73, 19.14], [-3.03, 6.49, 19.83], [-3.03, 9.73, 21.12], [-1.5, 6.49, 21.13], [-1.51, 8.45, 21.13], [-1.52, 11.01, 21.11], [-3.06, 6.51, 22.37], [-3.03, 9.7, 23.09], [-3.03, 6.52, 24.27], [-1.46, 9.7, 24.37], [4.55, 5.19, 24.49], [-1.54, 7.74, 24.44], [-3.01, 9.74, 25.58], [-0.0, 0.01, 6.8], [0.0, 3.24, 8.2], [-4.54, 6.49, 7.95], [1.52, 2.02, 7.99], [1.52, 4.47, 7.98], [-0.0, 12.97, 9.35], [-0.0, 3.25, 10.11], [0.0, 0.0, 11.33], [1.51, 3.24, 11.41], [1.51, 5.2, 11.36], [-4.54, 7.77, 11.36], [0.0, 3.24, 12.66], [0.0, 0.0, 13.34], [0.0, 3.24, 14.62], [-4.54, 6.49, 14.62], [1.51, 1.96, 14.62], [1.51, 4.52, 14.62], [0.0, 0.0, 15.9], [0.0, 3.24, 16.58], [0.0, 0.0, 17.86], [1.51, 3.24, 17.86], [1.51, 5.21, 17.86], [-4.54, 7.77, 17.86], [0.0, 3.24, 19.14], [0.0, 0.0, 19.83], [-0.0, 3.24, 21.12], [-4.57, 6.49, 21.13], [1.51, 1.96, 21.11], [1.51, 4.52, 21.15], [-0.01, 0.02, 22.5], [-0.03, 3.15, 23.09], [-0.0, 12.96, 24.77], [1.47, 3.26, 24.4], [1.57, 5.21, 24.38], [-4.55, 7.77, 24.52], [-0.11, 3.63, 25.56], [-0.0, 6.49, 6.8], [0.0, 9.73, 8.2], [1.51, 6.49, 7.95], [1.52, 8.5, 7.99], [1.52, 10.96, 7.98], [-0.0, 6.48, 9.35], [-0.0, 9.73, 10.11], [0.0, 6.49, 11.33], [1.51, 9.73, 11.41], [-4.54, 5.2, 11.36], [1.51, 7.77, 11.36], [0.0, 9.73, 12.66], [0.0, 6.49, 13.34], [0.0, 9.73, 14.62], [1.51, 6.49, 14.62], [1.51, 8.45, 14.62], [1.51, 11.01, 14.62], [0.0, 6.49, 15.9], [0.0, 9.73, 16.58], [0.0, 6.49, 17.86], [1.51, 9.73, 17.86], [-4.54, 5.21, 17.86], [1.51, 7.77, 17.86], [0.0, 9.73, 19.14], [0.0, 6.49, 19.83], [0.0, 9.73, 21.1], [1.5, 6.49, 21.14], [1.51, 8.45, 21.1], [1.52, 11.02, 21.11], [-0.0, 6.49, 22.45], [0.02, 9.79, 23.06], [0.0, 6.46, 24.58], [1.58, 9.72, 24.29], [-4.51, 5.26, 24.59], [1.55, 7.7, 24.34], [0.14, 9.44, 25.52], [3.02, 6.49, 6.8], [-3.02, 3.24, 8.2], [4.54, 6.49, 7.95], [-1.51, 2.02, 7.99], [-1.51, 4.47, 7.98], [3.02, 6.48, 9.35], [-3.03, 3.25, 10.11], [3.03, 6.49, 11.33], [-1.51, 3.24, 11.41], [-1.51, 5.2, 11.36], [4.54, 7.77, 11.36], [3.03, 9.73, 12.66], [3.03, 6.49, 13.34], [3.03, 9.73, 14.62], [4.54, 6.49, 14.62], [-1.51, 1.96, 14.62], [-1.51, 4.52, 14.62], [3.03, 6.49, 15.9], [3.03, 9.73, 16.58], [3.03, 6.49, 17.86], [-1.51, 3.24, 17.86], [-1.51, 5.21, 17.86], [4.54, 7.77, 17.86], [3.03, 9.73, 19.14], [3.03, 6.49, 19.83], [-3.02, 3.24, 21.07], [4.57, 6.48, 21.13], [-1.51, 1.96, 21.08], [-1.51, 4.52, 21.11], [3.06, 6.5, 22.39], [3.05, 9.7, 22.99], [3.03, 6.45, 24.3], [-1.57, 3.26, 24.36], [-1.58, 5.25, 24.3], [4.5, 7.71, 24.7], [3.0, 9.73, 25.51], [0.64, 2.6, 45.06], [4.24, 7.14, 45.06], [4.3, 7.45, 43.19], [-1.16, 2.65, 43.19], [-0.01, 12.95, 43.17], [0.65, 2.43, 41.16], [4.26, 7.14, 41.17], [4.29, 7.45, 39.22], [-1.18, 2.63, 39.22], [-0.0, 12.97, 39.22], [0.66, 2.43, 37.25], [4.26, 7.14, 37.25], [4.29, 7.45, 35.27], [-1.18, 2.63, 35.27], [-0.0, 12.97, 35.27], [0.66, 2.43, 33.3], [4.26, 7.14, 33.3], [4.3, 7.45, 31.36], [-1.2, 2.66, 31.29], [-0.01, 12.97, 31.4], [0.69, 2.38, 29.3], [4.37, 7.1, 29.35], [4.31, 7.4, 27.53], [-1.21, 2.63, 27.64], [0.01, 0.09, 26.84], [-0.57, 11.68, 45.06], [-3.02, 9.73, 45.06], [3.09, 3.56, 43.19], [3.69, 5.24, 43.19], [-1.22, 9.06, 43.17], [-0.57, 11.51, 41.16], [-3.0, 9.73, 41.17], [3.08, 3.56, 39.22], [3.66, 5.22, 39.22], [-1.21, 9.08, 39.22], [-0.56, 11.51, 37.25], [-3.01, 9.73, 37.25], [3.08, 3.56, 35.27], [3.66, 5.22, 35.27], [-1.21, 9.08, 35.27], [-0.56, 11.51, 33.3], [-3.01, 9.73, 33.3], [3.06, 3.55, 31.36], [3.67, 5.23, 31.33], [-1.19, 9.09, 31.33], [-0.59, 11.32, 29.48], [-2.96, 9.74, 29.44], [3.11, 3.57, 27.55], [3.72, 5.23, 27.47], [-1.19, 9.06, 27.59], [-1.78, 7.79, 45.06], [-4.23, 5.84, 45.06], [-4.17, 6.16, 43.19], [-3.58, 7.84, 43.19], [-2.43, 5.17, 43.17], [-1.78, 7.62, 41.16], [-4.21, 5.84, 41.17], [-4.18, 6.16, 39.22], [-3.6, 7.82, 39.22], [-2.42, 5.18, 39.22], [-1.77, 7.62, 37.25], [-4.22, 5.84, 37.25], [-4.18, 6.16, 35.27], [-3.6, 7.82, 35.27], [-2.42, 5.18, 35.27], [-1.77, 7.62, 33.3], [-4.22, 5.84, 33.3], [-4.18, 6.17, 31.37], [-3.62, 7.85, 31.38], [-2.44, 5.23, 31.32], [-1.79, 7.53, 29.27], [-4.36, 6.0, 29.38], [-4.23, 6.14, 27.56], [-3.65, 7.82, 27.51], [-2.49, 5.28, 27.37], [-2.99, 3.9, 45.06], [0.61, 8.43, 45.06], [0.67, 8.75, 43.19], [1.26, 10.43, 43.19], [2.41, 7.76, 43.17], [-2.99, 3.73, 41.16], [0.63, 8.44, 41.17], [0.66, 8.75, 39.22], [1.24, 10.41, 39.22], [2.42, 7.78, 39.22], [-2.98, 3.73, 37.25], [0.63, 8.44, 37.25], [0.66, 8.75, 35.27], [1.24, 10.41, 35.27], [2.42, 7.78, 35.27], [-2.98, 3.73, 33.3], [0.63, 8.44, 33.3], [0.66, 8.7, 31.33], [1.22, 10.4, 31.27], [2.44, 7.78, 31.32], [-2.92, 3.65, 29.24], [0.65, 8.34, 29.32], [0.66, 8.85, 27.47], [1.19, 10.49, 27.68], [2.45, 7.73, 27.35], [1.85, 6.49, 45.06], [-0.6, 4.54, 45.06], [-0.54, 4.86, 43.19], [0.05, 6.54, 43.19], [1.2, 3.87, 43.17], [1.86, 6.32, 41.16], [-0.58, 4.55, 41.17], [-0.55, 4.86, 39.22], [0.03, 6.52, 39.22], [1.21, 3.89, 39.22], [1.87, 6.32, 37.25], [-0.58, 4.55, 37.25], [-0.55, 4.86, 35.27], [0.03, 6.52, 35.27], [1.21, 3.89, 35.27], [1.87, 6.32, 33.3], [-0.58, 4.55, 33.3], [-0.55, 4.88, 31.31], [0.03, 6.55, 31.38], [1.2, 3.94, 31.32], [1.87, 6.21, 29.21], [-0.59, 4.79, 29.28], [-0.58, 4.73, 27.35], [-0.03, 6.25, 26.65], [1.29, 3.99, 27.64]], "largest_force_eV_per_A": 0.051}, "run_times": ["structure search with the learned potential PET-MAD and D3 (269 atoms): 907 s on 16 vCPUs (AMD EPYC).", "r²SCAN+rVV10 potentials and edges of a bulk crystal in our DFT code, 2 runs (5 to 6 atoms): 3 to 4 s each on 16 vCPUs (AMD EPYC).", "HSE06 band edges of a bulk crystal in our DFT code, 2 runs (5 to 6 atoms): 5 to 10 s each on 16 vCPUs (AMD EPYC, Intel Xeon).", "r²SCAN+rVV10 relaxation of a slab in our DFT code, 5 runs (125 to 269 atoms): 69 to 924 s each on 16 vCPUs (AMD EPYC, Intel Xeon).", "r²SCAN+rVV10 single point of a slab in our DFT code, 2 runs (269 atoms): 256 to 289 s each on 60 vCPUs (AMD EPYC).", "r²SCAN+rVV10 single point of a slab in our DFT code, 3 runs (125 to 144 atoms): 237 to 384 s each on 16 vCPUs (Intel Xeon)."]}